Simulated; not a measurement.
{"subject": "Diffusion of F as an interstitial along the coincidence interface of RuAl(110) with Ti-terminated TiN(111)", "series": ["Interstitials diffusing along the coincidence interface of RuAl(110) with Ti-terminated TiN(111), in which the moving element changes", "Diffusion of F as an interstitial along interfaces of RuAl (CsCl type), in which the liner or cap changes"], "method": "Plane-wave PAW r²SCAN, at a cutoff of 570 eV, with no spin–orbit coupling, zero-point energy, tunnelling or entropy. The periodic cell has 303 sites and one defect, 8.9 Å from its images. Its size is fixed, as are the atoms at its second interface, 12.9 Å away through the RuAl and 9.5 Å on the other side. The perfect crystal's cell has 128 sites, and meshes that are about as dense. A learned potential proposed the defect's forms and the hops between them, some of several atoms at once, from 4.5 Å into the RuAl, where heights are negative, to 1.0 Å beyond the interface. The guest wasn't tried on the sites of the TiN or inside that, where it may lie lower. An optimiser of ours then relaxed on r²SCAN's forces the forms that might be lowest, and the forms and saddles of the lowest routes, aiming at 0.03 eV/Å, on 3 k-points and with a Gaussian smearing of 0.25 eV. Those runs had no spin. Hops in which atoms pass from site to site in a ring round the cell, or that take an antisite about half its width from the rest of the defect, were left out. Each relaxed hop was traced from end to end, in steps that move no atom by more than about 1 Å, so a short one may have no points but its ends and its top. No frequencies were calculated. Each energy is a single point on 17 k-points, with a search for lower electronic states, extrapolated from a smearing of 0.15 eV. There the program solves a few k-points and interpolates to the rest, and the search's trials take a coarser mesh. The other methods are such single points on r²SCAN's deciding structures, on 17 k-points, scaled to their own volume of RuAl: PBEsol (510 eV, lengths × 0.9975) and RPBE (510 eV, lengths × 1.0131). Lengths, charges and moments are r²SCAN's. A route is a chain of hops that carries F on without end, at least partly along the named direction, and its migration barrier is its highest point over that defect's lowest form. Each migration barrier counts from the lowest state in its own cell, so where the interface binds the mover it can have a higher one than the crystal and still carry more.", "known_errors": "In random cases without a gap, a second search, twice as hard and on another potential, changed the easiest direction's value by 0.03 eV on average (2% of the mean value), and by over 0.1 eV in 4 of 32, and the other direction's by 0.02 eV on average (1% of the mean value), and by over 0.1 eV in 3 of 32. In tests, mostly of metals' grain boundaries, a new search in a cell of about twice the area changed the easiest direction's value by 0.15 eV on average (8% of the mean value), and by over 0.1 eV in 7 of 12, and the other direction's by 0.13 eV on average (6% of the mean value), and by over 0.1 eV in 3 of 11. One ordered boundary or interface at 0 K isn't a real one, which is more disordered and has many routes.", "lab_check": "This sort missed its lab check, of activation energies along wires' interfaces. Differences between liners or caps were off by 0.39 eV, or 128% of their measured size. Real liners and caps are often amorphous, and ours are crystals.", "clean_interface": {"method": "r²SCAN", "surface_cells_of_wire_and_partner": [13, 21], "angle_between_their_shortest_lattice_vectors_deg": 11.3, "wire_strain_percent": 0, "partner_principal_strains_percent": [1.7, -1.2], "wire_thickness_A": 12.9, "partner_thickness_A": 9.5, "wire_atoms_in_a_full_layer": 26, "wire_atoms_added_at_the_interface": 0, "wires_outer_layers": [{"atoms": 26, "spacing_from_the_partners_first_layer_A": 2.29}], "pairs_across_the_interface": {"Al-N": {"shortest_A": 3.57}, "Al-Ti": {"shortest_A": 2.63, "within_3.37_A": {"pairs_per_nm2": 20.8, "mean_A": 2.97}}, "Ru-N": {"shortest_A": 3.34}, "Ru-Ti": {"shortest_A": 2.37, "within_3.67_A": {"pairs_per_nm2": 28.1, "mean_A": 2.94}}}, "work_of_separation_J_m2": 4.7, "work_of_parting_one_layer_within_the_wire_J_m2": 4.18, "found_by": "learned potentials' searches over translations and the number of the wire's formula units, with the lowest forms relaxed in r²SCAN. The orientation and termination were chosen, and the interface was kept sharp."}, "in_the_perfect_crystal": [{"defect": "F as an interstitial", "searched": {"PET-MAD": {"starts": 23, "forms": 2, "paths": 60}, "r²SCAN": {"forms": 2, "paths": 11, "further_tops_looked_at": 5}}, "forms": [{"form": "A", "F": {"neighbours_A": {"Al": [1.89, 1.89], "Ru": [2.11, 2.11]}, "next_atom_beyond_those_A": 2.74, "Voronoi_volume_A3": 10.1, "Bader_charge_e": -0.96, "moment_muB": 0.0}, "over_the_lowest_form_eV": {"r²SCAN": 0.0}}, {"form": "B", "F": {"neighbours_A": {"Al": [1.85, 1.85], "Ru": [2.24, 2.26, 2.27, 2.29]}, "next_atom_beyond_those_A": 3.35, "Voronoi_volume_A3": 9.4, "Bader_charge_e": -0.96, "moment_muB": 0.0}, "over_the_lowest_form_eV": {"r²SCAN": 0.17}}], "main_hops": [{"hop": 1, "between_forms": ["A", "A"], "atoms_that_move_A": [["F", 2.98], ["Ru", 0.9]], "F_at_the_top": {"neighbours_A": {"Al": [1.87, 2.25, 2.28], "Ru": [2.09, 2.09]}, "next_atom_beyond_those_A": 2.63, "Voronoi_volume_A3": 10.2, "Bader_charge_e": -0.96, "moment_muB": 0.0}, "top_over_its_two_ends_eV": {"r²SCAN": [0.12, 0.12]}, "top_over_the_lowest_form_eV": {"r²SCAN": 0.12}}], "lowest_route_in_any_direction": {"hops_in_a_repeat": 2, "repeat_A": 2.98, "highest_hop": 1, "migration_barrier_eV": {"r²SCAN": 0.12, "PBEsol": 0.12, "RPBE": 0.1}}}], "at_the_interface": [{"defect": "F as an interstitial", "searched": {"PET-MAD": {"starts": 224, "forms": 47, "paths": 202}, "r²SCAN": {"forms": 28, "paths": 27, "further_tops_looked_at": 4}}, "forms": [{"form": "A", "F": {"height_A": 0.33, "neighbours_A": {"Al": [1.88], "Ti": [2.0, 2.04, 2.08]}, "next_atom_beyond_those_A": 2.56, "Voronoi_volume_A3": 10.2, "Bader_charge_e": -0.93}, "over_the_lowest_form_eV": {"r²SCAN": 0.0}}, {"form": "B", "F": {"height_A": 0.36, "neighbours_A": {"Al": [1.86], "Ti": [2.01, 2.04, 2.04]}, "next_atom_beyond_those_A": 2.52, "Voronoi_volume_A3": 10.2}, "over_the_lowest_form_eV": {"r²SCAN": 0.21}}, {"form": "C", "F": {"height_A": 0.28, "neighbours_A": {"Ti": [2.02, 2.09, 2.09], "Ru": [2.29], "Al": [2.33, 2.53], "N": [2.61, 2.63, 2.67]}, "next_atom_beyond_those_A": 2.98, "Voronoi_volume_A3": 10.6, "Bader_charge_e": -0.88}, "over_the_lowest_form_eV": {"r²SCAN": 0.22}}, {"form": "D", "F": {"height_A": 0.4, "neighbours_A": {"Al": [1.83], "Ti": [1.99, 2.02, 2.04]}, "next_atom_beyond_those_A": 2.58, "Voronoi_volume_A3": 10.2, "Bader_charge_e": -0.93}, "over_the_lowest_form_eV": {"r²SCAN": 0.37}}, {"form": "E", "F": {"height_A": 0.29, "neighbours_A": {"Al": [1.92], "Ti": [2.03, 2.04, 2.14]}, "next_atom_beyond_those_A": 2.36, "Voronoi_volume_A3": 10.3}, "over_the_lowest_form_eV": {"r²SCAN": 0.57}}, {"form": "F", "F": {"height_A": 0.44, "neighbours_A": {"Ti": [1.97, 2.01, 2.04], "Ru": [2.05]}, "next_atom_beyond_those_A": 2.54, "Voronoi_volume_A3": 9.9, "Bader_charge_e": -0.84}, "over_the_lowest_form_eV": {"r²SCAN": 0.74}}, {"form": "G", "F": {"height_A": 0.06, "neighbours_A": {"Al": [1.88], "Ti": [2.05, 2.12, 2.15], "Ru": [2.2], "N": [2.33]}, "next_atom_beyond_those_A": 2.78, "Voronoi_volume_A3": 9.9}, "over_the_lowest_form_eV": {"r²SCAN": 0.79}}, {"form": "H", "F": {"height_A": 0.35, "neighbours_A": {"Ti": [1.99, 2.01, 2.11], "Ru": [2.11]}, "next_atom_beyond_those_A": 2.36, "Voronoi_volume_A3": 10.4}, "over_the_lowest_form_eV": {"r²SCAN": 0.9}}, {"form": "I", "F": {"height_A": 0.32, "neighbours_A": {"Ti": [1.97, 2.08, 2.1], "Ru": [2.13], "Al": [2.27]}, "next_atom_beyond_those_A": 2.59, "Voronoi_volume_A3": 10.5}, "over_the_lowest_form_eV": {"r²SCAN": 0.93}}, {"form": "J", "F": {"height_A": 0.15, "neighbours_A": {"Al": [1.79], "Ti": [2.02, 2.05, 2.14], "N": [2.32], "Ru": [2.47]}, "next_atom_beyond_those_A": 2.76, "Voronoi_volume_A3": 10.0, "Bader_charge_e": -0.94}, "over_the_lowest_form_eV": {"r²SCAN": 1.04}}, {"form": "K", "F": {"height_A": 0.1, "neighbours_A": {"Al": [1.82], "Ti": [2.03, 2.04, 2.24], "Ru": [2.34], "N": [2.34]}, "next_atom_beyond_those_A": 2.83, "Voronoi_volume_A3": 10.0, "Bader_charge_e": -0.94}, "over_the_lowest_form_eV": {"r²SCAN": 1.07}}, {"form": "L", "F": {"height_A": 0.17, "neighbours_A": {"Ti": [1.97, 2.08, 2.1], "Ru": [2.04], "Al": [2.32, 2.53], "N": [2.32]}, "next_atom_beyond_those_A": 3.18, "Voronoi_volume_A3": 9.8, "Bader_charge_e": -0.88}, "over_the_lowest_form_eV": {"r²SCAN": 1.48}}], "main_hops": [{"hop": 1, "between_forms": ["F", "J"], "atoms_that_move_A": [["F", 1.8]], "F_at_the_top": {"height_A": 0.08, "neighbours_A": {"Al": [1.82], "Ti": [1.96, 2.06], "Ru": [2.2]}, "next_atom_beyond_those_A": 2.43, "Voronoi_volume_A3": 10.2, "Bader_charge_e": -0.93}, "top_over_its_two_ends_eV": {"r²SCAN": [0.71, 0.4]}, "top_over_the_lowest_form_eV": {"r²SCAN": 1.45}}, {"hop": 2, "between_forms": ["D", "L"], "atoms_that_move_A": [["F", 1.7]], "F_at_the_top": {"height_A": 0.09, "neighbours_A": {"Ti": [1.97, 2.03, 2.43], "Ru": [2.06], "Al": [2.22, 2.41], "N": [2.39]}, "next_atom_beyond_those_A": 3.03, "Voronoi_volume_A3": 10.0, "Bader_charge_e": -0.9}, "top_over_its_two_ends_eV": {"r²SCAN": [1.18, 0.06]}, "top_over_the_lowest_form_eV": {"r²SCAN": 1.54}}, {"hop": 3, "between_forms": ["H", "C"], "atoms_that_move_A": [["F", 2.96]], "F_at_the_top": {"height_A": -0.07, "neighbours_A": {"Al": [1.86], "Ti": [1.93, 2.19], "Ru": [2.13]}, "next_atom_beyond_those_A": 2.47, "Voronoi_volume_A3": 10.7}, "top_over_its_two_ends_eV": {"r²SCAN": [0.69, 1.37]}, "top_over_the_lowest_form_eV": {"r²SCAN": 1.6}}, {"hop": 4, "between_forms": ["K", "I"], "atoms_that_move_A": [["F", 1.85]], "F_at_the_top": {"height_A": 0.08, "neighbours_A": {"Ti": [1.93, 2.04], "Ru": [2.06], "Al": [2.24, 2.42], "N": [2.4]}, "next_atom_beyond_those_A": 2.74, "Voronoi_volume_A3": 10.6, "Bader_charge_e": -0.89}, "top_over_its_two_ends_eV": {"r²SCAN": [0.56, 0.71]}, "top_over_the_lowest_form_eV": {"r²SCAN": 1.63}}, {"hop": 5, "between_forms": ["E", "B"], "atoms_that_move_A": [["F", 3.01]], "F_at_the_top": {"height_A": 0.12, "neighbours_A": {"Ti": [1.92, 2.06, 2.54], "Ru": [2.04], "Al": [2.25, 2.55], "N": [2.37]}, "next_atom_beyond_those_A": 3.16, "Voronoi_volume_A3": 10.5}, "top_over_its_two_ends_eV": {"r²SCAN": [1.15, 1.51]}, "top_over_the_lowest_form_eV": {"r²SCAN": 1.72}}, {"hop": 6, "between_forms": ["G", "H"], "atoms_that_move_A": [["F", 1.99]], "F_at_the_top": {"height_A": 0.39, "neighbours_A": {"Ti": [1.91, 1.98], "Ru": [2.04], "N": [2.26]}, "next_atom_beyond_those_A": 2.58, "Voronoi_volume_A3": 10.6, "Bader_charge_e": -0.82}, "top_over_its_two_ends_eV": {"r²SCAN": [1.17, 1.06]}, "top_over_the_lowest_form_eV": {"r²SCAN": 1.97}}], "lowest_route_along_[001]": {"hops_in_a_repeat": 26, "repeat_A": {"[001]": 38.78, "[1-10]": 0.0}, "highest_hop": 5, "migration_barrier_eV": {"r²SCAN": 1.72, "PBEsol": 1.51, "RPBE": 1.49}}, "lowest_route_along_[1-10]": {"hops_in_a_repeat": 12, "repeat_A": {"[001]": 17.9, "[1-10]": 4.22}, "highest_hop": 6, "migration_barrier_eV": {"r²SCAN": 1.97, "PBEsol": 1.86, "RPBE": 1.75}}}], "result": {"in the perfect crystal": {"migration_barrier_eV": {"r²SCAN": 0.12, "PBEsol": 0.12, "RPBE": 0.1}}, "along [001]": {"migration_barrier_eV": {"r²SCAN": 1.72, "PBEsol": 1.51, "RPBE": 1.49}}, "along [1-10]": {"migration_barrier_eV": {"r²SCAN": 1.97, "PBEsol": 1.86, "RPBE": 1.75}}, "segregation_energy_eV_negative_if_bound": {"r²SCAN": -3.17, "PBEsol": -3.15, "RPBE": -2.95}, "easiest_top_over_the_lowest_state_in_the_perfect_crystal_eV": {"r²SCAN": -1.45, "PBEsol": -1.63, "RPBE": -1.45}, "easiest_direction_less_the_perfect_crystal_eV": {"r²SCAN": 1.6, "PBEsol": 1.4, "RPBE": 1.4}, "agreement": "The methods agree on the sign. In r²SCAN, PBEsol and RPBE the migration barrier is higher along the interface. They span 0.20 eV, or 13% of the largest.", "with_the_segregation_energy_counted": {"about": "That difference plus the segregation energy is the change in the activation energy of the flux that this defect carries, while it's dilute and in equilibrium with the perfect crystal. A strongly bound one soon fills its sites, and then gains less. Another defect may carry more.", "easiest_direction_less_the_perfect_crystal_eV": {"r²SCAN": -1.57, "PBEsol": -1.75, "RPBE": -1.55}, "agreement": "The methods agree on the sign. In r²SCAN, PBEsol and RPBE that flux has a lower activation energy along the interface. They span 0.20 eV, or 11% of the largest."}, "log10_rates": {"about": "The common logarithm of (kT/h) exp(−E/kT), per second, with that migration barrier as E. The prefactor is assumed, and entropies and correlation are left out, so it may be off by a few powers of ten. It's for a defect that is already there.", "at_100_C": {"easiest direction": {"r²SCAN": -10.3, "PBEsol": -7.5, "RPBE": -7.2, "spread": 3.1}, "perfect crystal": {"r²SCAN": 11.3, "PBEsol": 11.3, "RPBE": 11.5, "spread": 0.2}}, "at_400_C": {"easiest direction": {"r²SCAN": 0.3, "PBEsol": 1.8, "RPBE": 2.0, "spread": 1.7}, "perfect crystal": {"r²SCAN": 12.2, "PBEsol": 12.2, "RPBE": 12.4, "spread": 0.2}}}}, "structures": {"of": "F as an interstitial, at the interface, relaxed in r²SCAN", "cell_A": [[-2.9827, 8.4365, 0.0], [-17.8964, -4.2182, 0.0], [0.049, 0.2962, 22.4024]], "interface_at_z_A": 11.2, "symbols": "Ru Al Ru Al Ru Al Ru Al Ru Al Ru Al Ru Al Ru Al Ru Al Ru Al Ru Al Ru Al Ru Al N N N N N N N N N N N N N N N N N N N N N Ti Ti Ti Ti Ti Ti Ti Ti Ti Ti Ti Ti Ti Ti Ti Ti Ti Ti Ti Ti Ti Ru Al Ru Al Ru Al Ru Al Ru Al Ru Al Ru Al Ru Al Ru Al Ru Al Ru Al Ru Al Ru Al Ru Al Ru Al Ru Al Ru Al Ru Al Ru Al Ru Al Ru Al Ru Al Ru Al Ru Al Ru Al Ru Al Ru Al Ru Al Ru Al Ru Al Ru Al Ru Al Ru Al Ru Al Ru Al Ru Al Ru Al Ru Al Ru Al Ru Al Ru Al Ru Al Ru Al Ru Al Ru Al Ru Al Ru Al Ru Al Ru Al Ru Al Ru Al Ru Al Ru Al Ru Al Ru Al Ru Al Ru Al Ru Al Ru Al Ru Al Ru Al Ru Al Ru Al Ru Al Ru Al Ti Ti Ti Ti Ti Ti Ti Ti Ti Ti Ti Ti Ti Ti Ti Ti Ti Ti Ti Ti Ti N N N N N N N N N N N N N N N N N N N N N Ti Ti Ti Ti Ti Ti Ti Ti Ti Ti Ti Ti Ti Ti Ti Ti Ti Ti Ti Ti Ti N N N N N N N N N N N N N N N N N N N N N Ti Ti Ti Ti Ti Ti Ti Ti Ti Ti Ti Ti Ti Ti Ti Ti Ti Ti Ti Ti Ti F", "lowest_form_A": [[2.46, -3.58, 21.7], [4.03, -1.59, 21.94], [2.43, 0.59, 21.65], [6.95, -5.81, 21.9], [5.5, -3.69, 21.69], [7.13, -1.67, 21.92], [5.54, 0.42, 21.64], [10.02, -5.96, 21.93], [8.54, -3.8, 21.67], [10.15, -1.69, 21.92], [8.69, 0.41, 21.73], [10.09, 2.45, 22.09], [11.52, -3.85, 21.67], [13.08, -1.67, 21.99], [11.71, 0.44, 21.82], [12.99, 2.6, 22.22], [14.39, -3.86, 21.79], [15.88, -1.57, 22.02], [14.58, 0.6, 21.77], [15.89, 2.76, 22.1], [17.24, -3.67, 21.85], [18.79, -1.5, 21.97], [17.43, 0.62, 21.72], [0.96, -1.46, 21.97], [20.23, -3.58, 21.75], [3.88, -5.7, 21.92], [9.23, -0.11, 18.36], [12.22, -0.7, 18.42], [15.25, -1.31, 18.45], [4.32, -1.76, 18.39], [7.28, -2.34, 18.38], [10.26, -2.91, 18.4], [13.26, -3.51, 18.44], [16.29, -4.15, 18.46], [17.26, 0.86, 18.39], [2.36, -3.97, 18.36], [5.34, -4.56, 18.34], [8.31, -5.13, 18.35], [11.27, -5.74, 18.42], [11.25, 2.1, 18.47], [14.26, 1.48, 18.45], [18.28, -1.94, 18.45], [3.39, -6.77, 18.4], [6.34, -7.37, 18.36], [6.27, 0.48, 18.34], [16.31, 3.66, 18.43], [1.38, -1.17, 18.41], [7.88, 1.0, 19.54], [10.84, 0.4, 19.61], [13.87, -0.18, 19.61], [3.0, -0.6, 19.55], [5.92, -1.18, 19.51], [8.88, -1.78, 19.5], [11.91, -2.39, 19.59], [14.98, -3.02, 19.61], [15.96, 1.95, 19.55], [18.94, 1.32, 19.56], [4.02, -3.47, 19.6], [6.99, -4.0, 19.59], [9.95, -4.54, 19.56], [12.9, -5.14, 19.56], [12.93, 2.61, 19.59], [16.93, -0.79, 19.58], [20.0, -1.41, 19.52], [5.09, -6.22, 19.53], [7.98, -6.8, 19.52], [18.03, -3.61, 19.62], [17.98, 4.23, 19.57], [2.45, -1.86, 1.56], [3.96, 0.22, 1.48], [5.43, -6.1, 1.53], [6.97, -4.03, 1.49], [5.48, -1.91, 1.54], [6.99, 0.16, 1.5], [8.45, -6.15, 1.52], [9.97, -4.06, 1.5], [8.49, -1.95, 1.55], [9.99, 0.15, 1.59], [11.45, -6.18, 1.6], [12.92, -4.04, 1.6], [11.46, -1.94, 1.6], [12.98, 0.19, 1.66], [11.44, 2.27, 1.73], [15.86, -4.0, 1.67], [14.42, -1.91, 1.64], [15.91, 0.23, 1.62], [14.42, 2.35, 1.74], [18.83, -3.95, 1.62], [17.37, -1.86, 1.63], [18.84, 0.26, 1.54], [17.37, 2.38, 1.64], [3.92, -8.17, 1.53], [2.43, -6.06, 1.58], [3.94, -3.97, 1.5], [2.47, 0.22, 3.62], [6.95, -6.12, 3.64], [5.45, -4.01, 3.6], [6.96, -1.92, 3.65], [5.46, 0.2, 3.61], [9.94, -6.14, 3.68], [8.46, -4.03, 3.61], [9.95, -1.92, 3.7], [8.45, 0.18, 3.66], [9.93, 2.3, 3.77], [11.44, -4.03, 3.67], [12.93, -1.91, 3.76], [11.44, 0.19, 3.72], [12.92, 2.32, 3.83], [14.4, -4.02, 3.74], [15.9, -1.9, 3.78], [14.42, 0.21, 3.75], [15.91, 2.33, 3.81], [17.38, -4.0, 3.75], [18.86, -1.89, 3.74], [17.39, 0.22, 3.71], [0.98, -1.88, 3.72], [20.36, -3.99, 3.69], [3.95, -6.11, 3.67], [2.45, -4.0, 3.64], [3.96, -1.9, 3.66], [5.46, -6.14, 5.74], [6.94, -4.02, 5.66], [5.44, -1.91, 5.75], [6.94, 0.21, 5.73], [8.45, -6.12, 5.75], [9.95, -4.0, 5.72], [8.43, -1.89, 5.77], [9.93, 0.22, 5.78], [11.42, -6.11, 5.83], [12.92, -4.0, 5.82], [11.43, -1.88, 5.84], [12.91, 0.22, 5.85], [11.41, 2.33, 5.89], [15.9, -4.01, 5.87], [14.4, -1.89, 5.89], [15.91, 0.2, 5.85], [14.41, 2.32, 5.9], [18.89, -4.02, 5.83], [17.39, -1.91, 5.88], [18.88, 0.19, 5.79], [17.41, 2.3, 5.86], [0.99, 0.19, 5.76], [2.48, -6.14, 5.81], [3.95, -4.03, 5.69], [2.47, -1.92, 5.8], [3.97, 0.2, 5.72], [5.44, -4.05, 7.76], [6.89, -1.88, 7.84], [5.44, 0.22, 7.85], [9.94, -6.08, 7.89], [8.43, -3.97, 7.76], [9.88, -1.85, 7.9], [8.44, 0.24, 7.85], [9.91, 2.37, 8.0], [11.41, -3.95, 7.89], [12.88, -1.85, 8.0], [11.38, 0.25, 7.95], [12.9, 2.34, 8.02], [14.4, -3.98, 7.98], [15.9, -1.91, 8.02], [14.39, 0.22, 7.97], [15.92, 2.28, 8.0], [17.42, -4.03, 7.98], [18.92, -1.96, 7.98], [17.41, 0.16, 7.95], [1.01, -1.97, 7.96], [20.41, -4.08, 7.92], [4.01, -6.19, 7.88], [2.5, -4.08, 7.87], [3.95, -1.93, 7.88], [2.48, 0.16, 7.86], [6.97, -6.13, 7.81], [5.32, -2.04, 10.15], [6.94, 0.27, 9.76], [8.45, -5.91, 10.06], [9.84, -3.85, 9.81], [8.22, -1.87, 10.08], [9.76, 0.29, 9.99], [11.38, -5.96, 10.22], [12.88, -3.86, 9.98], [11.24, -1.8, 10.18], [12.79, 0.27, 9.99], [11.37, 2.4, 10.25], [15.95, -4.02, 10.02], [14.38, -1.81, 10.27], [15.88, 0.19, 9.97], [14.42, 2.29, 10.22], [19.02, -4.14, 9.99], [17.48, -1.99, 10.26], [18.95, 0.06, 9.95], [17.45, 2.18, 10.21], [1.12, 0.09, 9.93], [2.66, -6.27, 10.17], [4.02, -4.18, 9.82], [2.48, -2.03, 10.19], [3.99, 0.14, 9.84], [5.65, -6.18, 10.06], [6.9, -3.99, 9.68], [12.94, 2.62, 12.33], [15.9, 2.08, 12.32], [18.88, 1.52, 12.35], [8.14, 1.02, 12.36], [11.05, 0.4, 12.41], [14.01, -0.2, 12.4], [16.92, -0.78, 12.36], [19.83, -1.39, 12.34], [3.0, -0.58, 12.33], [6.05, -1.32, 12.3], [9.09, -1.78, 12.3], [12.05, -2.39, 12.37], [14.93, -3.02, 12.39], [17.82, -3.6, 12.38], [17.82, 4.25, 12.4], [3.95, -3.32, 12.37], [7.0, -3.99, 12.31], [10.01, -4.69, 12.35], [12.98, -5.26, 12.36], [4.86, -6.21, 12.3], [7.83, -6.72, 12.29], [12.65, 0.96, 13.54], [15.6, 0.38, 13.53], [18.54, -0.21, 13.51], [7.7, -0.68, 13.5], [10.7, -1.27, 13.55], [13.65, -1.85, 13.58], [16.57, -2.45, 13.55], [19.51, -3.05, 13.51], [2.66, -2.24, 13.52], [5.65, -2.89, 13.5], [8.67, -3.48, 13.44], [11.64, -4.08, 13.5], [14.61, -4.68, 13.57], [14.58, 3.18, 13.57], [17.56, 2.59, 13.56], [3.6, -5.04, 13.49], [6.58, -5.65, 13.47], [9.65, -6.31, 13.48], [9.7, 1.55, 13.54], [1.63, 0.56, 13.46], [4.68, -0.06, 13.46], [11.3, 2.08, 14.73], [14.27, 1.49, 14.73], [17.24, 0.92, 14.72], [6.31, 0.49, 14.68], [9.33, -0.13, 14.74], [12.32, -0.72, 14.77], [15.28, -1.32, 14.76], [18.24, -1.92, 14.72], [1.35, -1.1, 14.7], [4.33, -1.73, 14.7], [7.35, -2.36, 14.67], [10.31, -2.94, 14.68], [13.27, -3.54, 14.75], [16.24, -4.13, 14.77], [16.25, 3.71, 14.75], [2.31, -3.92, 14.7], [5.31, -4.54, 14.66], [8.3, -5.14, 14.68], [11.32, -5.75, 14.72], [3.31, -6.74, 14.69], [6.27, -7.34, 14.66], [10.96, 0.42, 15.99], [13.94, -0.18, 16.0], [16.92, -0.79, 15.98], [5.98, -1.21, 15.92], [8.97, -1.81, 15.94], [11.95, -2.4, 15.98], [14.93, -2.99, 16.01], [17.91, -3.59, 16.0], [18.91, 1.42, 15.96], [3.99, -3.41, 15.93], [6.98, -4.01, 15.92], [9.96, -4.61, 15.93], [12.95, -5.2, 15.99], [12.95, 2.63, 16.01], [15.92, 2.03, 15.99], [19.9, -1.4, 15.96], [4.99, -6.22, 15.93], [7.97, -6.82, 15.91], [7.98, 1.02, 15.94], [17.91, 4.23, 15.96], [3.0, -0.59, 15.93], [9.61, 1.56, 17.23], [12.59, 0.98, 17.26], [15.58, 0.35, 17.24], [4.65, -0.06, 17.16], [7.61, -0.66, 17.15], [10.61, -1.26, 17.19], [13.61, -1.86, 17.24], [16.61, -2.46, 17.27], [17.61, 2.54, 17.21], [2.68, -2.3, 17.2], [5.66, -2.87, 17.19], [8.62, -3.46, 17.18], [11.6, -4.05, 17.22], [14.6, -4.67, 17.24], [14.62, 3.16, 17.25], [18.57, -0.28, 17.21], [3.67, -5.09, 17.17], [6.67, -5.68, 17.14], [9.64, -6.28, 17.17], [19.59, -3.08, 17.23], [1.68, 0.54, 17.19], [6.35, 0.5, 11.54]], "top_of_the_easiest_route_A": [[2.46, -3.58, 21.7], [4.03, -1.59, 21.94], [2.43, 0.59, 21.65], [6.95, -5.81, 21.9], [5.5, -3.69, 21.69], [7.13, -1.67, 21.92], [5.54, 0.42, 21.64], [10.02, -5.96, 21.93], [8.54, -3.8, 21.67], [10.15, -1.69, 21.92], [8.69, 0.41, 21.73], [10.09, 2.45, 22.09], [11.52, -3.85, 21.67], [13.08, -1.67, 21.99], [11.71, 0.44, 21.82], [12.99, 2.6, 22.22], [14.39, -3.86, 21.79], [15.88, -1.57, 22.02], [14.58, 0.6, 21.77], [15.89, 2.76, 22.1], [17.24, -3.67, 21.85], [18.79, -1.5, 21.97], [17.43, 0.62, 21.72], [0.96, -1.46, 21.97], [20.23, -3.58, 21.75], [3.88, -5.7, 21.92], [9.23, -0.11, 18.36], [12.22, -0.7, 18.42], [15.25, -1.31, 18.45], [4.32, -1.76, 18.39], [7.28, -2.34, 18.38], [10.26, -2.91, 18.4], [13.26, -3.51, 18.44], [16.29, -4.15, 18.46], [17.26, 0.86, 18.39], [2.36, -3.97, 18.36], [5.34, -4.56, 18.34], [8.31, -5.13, 18.35], [11.27, -5.74, 18.42], [11.25, 2.1, 18.47], [14.26, 1.48, 18.45], [18.28, -1.94, 18.45], [3.39, -6.77, 18.4], [6.34, -7.37, 18.36], [6.27, 0.48, 18.34], [16.31, 3.66, 18.43], [1.38, -1.17, 18.41], [7.88, 1.0, 19.54], [10.84, 0.4, 19.61], [13.87, -0.18, 19.61], [3.0, -0.6, 19.55], [5.92, -1.18, 19.51], [8.88, -1.78, 19.5], [11.91, -2.39, 19.59], [14.98, -3.02, 19.61], [15.96, 1.95, 19.55], [18.94, 1.32, 19.56], [4.02, -3.47, 19.6], [6.99, -4.0, 19.59], [9.95, -4.54, 19.56], [12.9, -5.14, 19.56], [12.93, 2.61, 19.59], [16.93, -0.79, 19.58], [20.0, -1.41, 19.52], [5.09, -6.22, 19.53], [7.98, -6.8, 19.52], [18.03, -3.61, 19.62], [17.98, 4.23, 19.57], [2.46, -1.88, 1.56], [3.97, 0.19, 1.48], [5.44, -6.13, 1.53], [6.98, -4.06, 1.48], [5.48, -1.94, 1.54], [7.0, 0.13, 1.49], [8.46, -6.19, 1.52], [9.98, -4.09, 1.5], [8.5, -1.98, 1.54], [10.01, 0.11, 1.58], [11.46, -6.22, 1.6], [12.93, -4.08, 1.59], [11.48, -1.98, 1.59], [12.99, 0.16, 1.65], [11.45, 2.24, 1.73], [15.88, -4.03, 1.67], [14.43, -1.94, 1.64], [15.93, 0.21, 1.62], [14.43, 2.32, 1.73], [18.85, -3.98, 1.62], [17.38, -1.89, 1.63], [18.86, 0.24, 1.54], [17.38, 2.35, 1.64], [3.93, -8.2, 1.53], [2.45, -6.09, 1.59], [3.95, -4.0, 1.5], [2.49, 0.16, 3.63], [6.96, -6.18, 3.64], [5.46, -4.07, 3.6], [6.97, -1.98, 3.64], [5.48, 0.14, 3.6], [9.96, -6.2, 3.67], [8.47, -4.09, 3.6], [9.97, -1.98, 3.68], [8.46, 0.12, 3.64], [9.95, 2.24, 3.76], [11.46, -4.09, 3.65], [12.95, -1.97, 3.74], [11.46, 0.13, 3.71], [12.95, 2.26, 3.82], [14.43, -4.08, 3.72], [15.93, -1.95, 3.76], [14.45, 0.16, 3.73], [15.94, 2.28, 3.8], [17.41, -4.05, 3.74], [18.89, -1.94, 3.74], [17.42, 0.18, 3.7], [1.01, -1.93, 3.72], [20.39, -4.04, 3.7], [3.97, -6.16, 3.68], [2.48, -4.05, 3.65], [3.98, -1.95, 3.66], [5.49, -6.22, 5.76], [6.96, -4.1, 5.65], [5.47, -2.0, 5.76], [6.96, 0.12, 5.72], [8.47, -6.21, 5.75], [9.97, -4.1, 5.69], [8.44, -1.98, 5.75], [9.96, 0.12, 5.77], [11.45, -6.21, 5.8], [12.96, -4.09, 5.78], [11.45, -1.98, 5.8], [12.94, 0.13, 5.82], [11.45, 2.24, 5.88], [15.94, -4.09, 5.84], [14.46, -1.97, 5.85], [15.96, 0.14, 5.81], [14.45, 2.24, 5.89], [18.92, -4.09, 5.84], [17.43, -1.98, 5.87], [18.92, 0.12, 5.8], [17.44, 2.24, 5.86], [1.03, 0.12, 5.78], [2.51, -6.21, 5.82], [3.98, -4.1, 5.71], [2.51, -2.0, 5.81], [4.0, 0.11, 5.73], [5.49, -4.15, 7.78], [6.94, -2.0, 7.85], [5.49, 0.1, 7.86], [9.97, -6.21, 7.87], [8.45, -4.11, 7.73], [9.88, -1.98, 7.82], [8.43, 0.13, 7.85], [9.96, 2.24, 7.97], [11.46, -4.1, 7.81], [12.98, -1.98, 7.9], [11.42, 0.1, 7.94], [12.94, 2.23, 8.0], [14.46, -4.09, 7.94], [15.94, -2.0, 8.01], [14.46, 0.14, 7.9], [15.96, 2.22, 8.0], [17.45, -4.11, 7.98], [18.95, -2.04, 7.99], [17.44, 0.09, 7.95], [1.05, -2.05, 7.98], [20.45, -4.15, 7.93], [4.05, -6.27, 7.9], [2.54, -4.16, 7.89], [4.0, -2.03, 7.9], [2.53, 0.07, 7.88], [7.02, -6.26, 7.83], [5.43, -2.12, 10.15], [6.94, 0.1, 9.89], [8.57, -6.18, 10.09], [9.85, -4.1, 9.72], [8.35, -2.02, 10.09], [9.77, 0.17, 9.88], [11.45, -6.1, 10.22], [13.02, -4.07, 9.93], [11.38, -2.24, 9.83], [12.96, 0.19, 9.86], [11.44, 2.22, 10.28], [15.96, -4.1, 10.02], [14.34, -1.9, 10.23], [15.88, 0.12, 9.96], [14.45, 2.24, 10.22], [19.05, -4.2, 10.0], [17.49, -2.04, 10.27], [18.98, -0.0, 9.95], [17.48, 2.1, 10.22], [1.16, -0.0, 9.96], [2.69, -6.34, 10.18], [4.09, -4.27, 9.85], [2.55, -2.12, 10.2], [4.09, 0.04, 9.9], [5.71, -6.3, 10.08], [7.0, -4.15, 9.7], [12.92, 2.64, 12.35], [15.9, 2.1, 12.32], [18.88, 1.53, 12.34], [7.97, 1.07, 12.32], [10.95, 0.62, 12.53], [14.03, -0.14, 12.42], [16.93, -0.77, 12.36], [19.84, -1.38, 12.34], [2.96, -0.57, 12.34], [6.02, -1.17, 12.31], [9.02, -1.73, 12.39], [12.06, -2.4, 12.36], [14.93, -2.98, 12.39], [17.82, -3.6, 12.37], [17.81, 4.26, 12.4], [3.95, -3.3, 12.37], [6.95, -3.95, 12.32], [9.97, -4.6, 12.34], [12.94, -5.21, 12.39], [4.87, -6.19, 12.29], [7.89, -6.78, 12.31], [12.63, 0.98, 13.56], [15.6, 0.4, 13.53], [18.54, -0.2, 13.51], [7.67, -0.64, 13.51], [10.66, -1.22, 13.61], [13.63, -1.82, 13.57], [16.58, -2.43, 13.56], [19.51, -3.04, 13.52], [2.65, -2.22, 13.53], [5.65, -2.83, 13.48], [8.64, -3.44, 13.46], [11.62, -4.03, 13.49], [14.6, -4.64, 13.58], [14.58, 3.19, 13.58], [17.55, 2.6, 13.56], [3.6, -5.02, 13.49], [6.59, -5.64, 13.46], [9.61, -6.26, 13.47], [9.6, 1.61, 13.57], [1.62, 0.57, 13.47], [4.65, -0.04, 13.45], [11.3, 2.13, 14.79], [14.26, 1.51, 14.74], [17.23, 0.92, 14.71], [6.3, 0.5, 14.66], [9.28, -0.08, 14.76], [12.28, -0.7, 14.77], [15.26, -1.31, 14.76], [18.24, -1.91, 14.72], [1.34, -1.09, 14.71], [4.33, -1.7, 14.68], [7.31, -2.33, 14.67], [10.29, -2.92, 14.71], [13.26, -3.5, 14.74], [16.24, -4.11, 14.77], [16.24, 3.72, 14.75], [2.31, -3.9, 14.7], [5.29, -4.52, 14.67], [8.28, -5.12, 14.67], [11.28, -5.71, 14.7], [3.31, -6.72, 14.69], [6.28, -7.34, 14.65], [10.94, 0.45, 16.0], [13.93, -0.16, 16.0], [16.91, -0.78, 15.98], [5.97, -1.19, 15.92], [8.95, -1.78, 15.94], [11.94, -2.38, 15.98], [14.93, -2.98, 16.01], [17.91, -3.58, 16.0], [18.9, 1.43, 15.96], [3.99, -3.4, 15.93], [6.96, -4.0, 15.92], [9.94, -4.59, 15.94], [12.93, -5.18, 15.99], [12.95, 2.65, 16.02], [15.92, 2.04, 15.99], [19.9, -1.39, 15.96], [4.99, -6.21, 15.93], [7.96, -6.81, 15.91], [7.95, 1.04, 15.95], [17.91, 4.24, 15.96], [3.0, -0.58, 15.93], [9.6, 1.57, 17.23], [12.58, 0.98, 17.27], [15.58, 0.35, 17.24], [4.64, -0.05, 17.16], [7.6, -0.65, 17.16], [10.6, -1.25, 17.2], [13.61, -1.85, 17.24], [16.61, -2.46, 17.27], [17.61, 2.54, 17.22], [2.68, -2.29, 17.2], [5.65, -2.87, 17.19], [8.61, -3.45, 17.19], [11.6, -4.04, 17.22], [14.6, -4.66, 17.24], [14.61, 3.16, 17.25], [18.57, -0.27, 17.21], [3.67, -5.09, 17.17], [6.66, -5.68, 17.15], [9.63, -6.27, 17.17], [19.59, -3.08, 17.23], [1.68, 0.55, 17.19], [11.15, -0.87, 11.32]]}, "run_times": ["search for forms and paths on the learned potential PET-MAD (304 atoms): 5,013 s on 16 vCPUs (Intel Xeon).", "r²SCAN relaxations of forms, paths and saddles in the DFT code, 21 runs (304 atoms): 20 to 143 s each on one H100.", "force constants on the learned potential PET-MAD, from which DFT's optimiser starts, 20 runs (304 atoms): 130 to 473 s each on 8 vCPUs (AMD EPYC, Intel Xeon).", "search for forms and paths on the learned potential PET-MAD, 16 runs (129 to 304 atoms): 4 to 1,260 s each on 8 vCPUs (AMD EPYC, Intel Xeon).", "r²SCAN single point, with a search for lower electronic states, in the DFT code, 22 runs (129 to 304 atoms): 78 to 138 s each on one H100.", "PBEsol stresses of the perfect crystal, for its lattice, in the DFT code (2 atoms): 5 s on 16 vCPUs (AMD EPYC).", "PBEsol single point, with a search for lower electronic states, in the DFT code, 5 runs (129 to 304 atoms): 24 to 43 s each on one H100.", "RPBE stresses of the perfect crystal, for its lattice, in the DFT code (2 atoms): 5 s on 16 vCPUs (AMD EPYC).", "RPBE single point, with a search for lower electronic states, in the DFT code, 5 runs (129 to 304 atoms): 24 to 47 s each on one H100.", "PBEsol single point, with a search for lower electronic states, in the DFT code (303 atoms): 46 s on one H200.", "RPBE single point, with a search for lower electronic states, in the DFT code (303 atoms): 48 s on one H200.", "r²SCAN relaxations of forms, paths and saddles in the DFT code, 24 runs (129 atoms): 36 to 2,987 s each on 8 vCPUs (AMD EPYC, AMD EPYC 9755, Intel Xeon, Intel Xeon 6975P-C).", "r²SCAN single point, with a search for lower electronic states, in the DFT code (128 atoms): 607 s on 16 vCPUs (Intel Xeon).", "PBEsol single point, with a search for lower electronic states, in the DFT code (128 atoms): 121 s on 16 vCPUs (AMD EPYC).", "RPBE single point, with a search for lower electronic states, in the DFT code (128 atoms): 146 s on 16 vCPUs (AMD EPYC)."]}